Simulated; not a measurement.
{"formula": "SrMn3As3", "space_group": "P6_3/m", "property": "altermagnetism and spin splitting", "method": {"name": "r²SCAN", "program": "dft", "known_error": "Its classing of a given order agreed with a second analysis for all 137 antiferromagnets in our tests, so it is as sure as the calculated order and structure."}, "notes": ["These values belong to the calculated collinear order, which may well not be the real one, and another order would have others.", "In the calculated order, spins are opposed in all of the Mn–Mn pairs at 2.77 Å and in none at 2.85 Å. The real crystal's pattern can be another.", "The remaining notes are on the crystal's structure and ground state.", "r²SCAN can give a metal moments that are too large, or that the real one lacks, and can choose the wrong order.", "r²SCAN's large moments on Mn made several metals' volumes over 5% too large in our tests."], "values": {"is_altermagnet": false, "largest_spin_moment_within_a_sphere_μB": 3.41}, "structure": {"cell": {"a": 8.659, "c": 4.452}, "sites": [["Sr", "2c", "1/3", "2/3", 0.25], ["Mn", "6h", 0.0462, 0.2087, 0.25], ["As", "6h", 0.363, 0.2853, 0.25]], "relaxed_in": "r²SCAN", "starting_structure": "a guess, made by putting other elements into a known structure and scaling its cell"}, "ground_state": {"method": "r²SCAN", "program": "dft", "energy_above_hull_meV_per_atom": 108, "magnetic_order": "antiferromagnetic"}, "notes_on_the_results": {"notes": ["It isn't an altermagnet, since a translation takes one spin's atoms to the other's, which makes the two spins' bands the same at every k-point. None of the orders that were searched is one."]}}